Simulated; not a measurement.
{"formula": "Li3CmBi2", "space_group": "P-3m1", "property": "orbital make-up of the electronic states", "method": {"name": "r²SCAN, with Löwdin's projections of the states", "program": "our DFT code", "known_error": "In our tests on 61 crystals, our DFT code and VASP agreed within 0.05 eV on a centre and 1 point on a share nine times in ten, but another choice of orbitals often changes a share by 10 to 60% of itself, and typically moves a centre by 0.1 eV, or by 0.3 for an early metal's d and 0.7 for a metal's p."}, "notes": ["Our DFT code projects the states on free atoms' orbitals, made orthogonal by Löwdin's method, and our own script averages over energy, so counts and shares are approximate.", "A shell's centre is the mean energy of the middle 80% of its filled states, over all its element's atoms, and its marks are the means around their 10% and 90% points. Its count includes its share of the bonds, so a formally empty shell has one too.", "Energies are from the Fermi level, and states are counted down to −12 eV, or −17 for Cm 6d, Bi 6s and Bi 6p. A shell may have gaps between its marks, so its centre is a mean and needn't be a level. Weight in a distant band can pull a mark far out, and the centre too.", "In reality the 5f states of Cm are much changed by spin–orbit coupling and by correlation, which are left out, so their figures are only a rough guide.", "Densities of states are of both spins, and are converged to about 5%, except beside narrow peaks and in dips. Those at the Fermi level are averaged over about 0.1 eV, so beside a steep edge they take in its tail.", "The rest of the states lies in shells that aren't named, such as most elements' outer s, or in no orbital, as between the atoms. Most metals' empty p shells aren't projected on, so their neighbours' counts and shares take in part of that weight.", "The d shell of Cm is wide enough to take in part of the neighbours' states, so its weight in the filled states and at the Fermi level can be too high.", "These states are calculated without spin–orbit coupling, which would split Bi 6p.", "The remaining notes are on the crystal's structure and ground state.", "Nearly all the compounds of Cm from which the hull is built are copies of like elements' compounds, so a missing competing phase is likelier than usual.", "r²SCAN can choose the wrong magnetic order in a metal."], "caution": "The crystal's structure or ground state is in some doubt; see the notes after the results.", "values": {"filled_shells": {"Cm 6d": {"electrons_per_atom": 2.0, "centre_eV": null, "lower_mark_eV": null, "upper_mark_eV": -1.4}, "Cm 5f": {"electrons_per_atom": 7.1, "centre_eV": -4.45, "lower_mark_eV": -4.5, "upper_mark_eV": -4.3}, "Bi 6s": {"electrons_per_atom": 1.6, "centre_eV": -11.03, "lower_mark_eV": -11.4, "upper_mark_eV": -9.9}, "Bi 6p": {"electrons_per_atom": 4.3, "centre_eV": -2.5, "lower_mark_eV": -4.0, "upper_mark_eV": -1.3}}, "states_at_the_fermi_level_per_eV_per_atom": 0.035, "mean_states_per_eV_per_atom_in_ranges_from_the_fermi_level": {"−1.5 to 0 eV": 0.2, "−0.3 to 0 eV": 0.02, "0 to 0.3 eV": 0.079, "0 to 1.5 eV": 0.96}, "shares_at_the_fermi_level_percent": {"Cm 6d": 59, "Bi 6p": 29, "Bi 6s": 1, "Cm 5f": 1, "the rest": 11}, "states_at_the_fermi_level_per_eV_per_atom_of_its_element": {"Cm 6d": 0.12, "Cm 5f": 0.001, "Bi 6s": 0.001, "Bi 6p": 0.03}}, "structure": {"cell": {"a": 4.67, "c": 7.419}, "sites": [["Li", "1a", 0, 0, 0], ["Li", "2d", "1/3", "2/3", 0.1464], ["Cm", "1b", 0, 0, 0.5], ["Bi", "2d", "1/3", "2/3", 0.7501]], "relaxed_in": "r²SCAN", "starting_structure": "a guess, made by putting other elements into another crystal's structure, with its cell estimated from like compounds, by learned potentials and a fit to DFT's volumes"}, "ground_state": {"method": "r²SCAN", "program": "our DFT code", "energy_above_hull_meV_per_atom": 0, "magnetic_order": "ferromagnetic", "kind_of_order_is_decided_in_this_method": false}, "notes_on_the_results": {"notes": ["Part of Cm 6d lies far down, among the s bands, which pull its lower mark down to −9.3 eV, and can pull its centre too, which comes out at −2.94 eV, so neither is given as a value.", "Within 1.5 eV of the Fermi level the density of states, per eV and atom and averaged over about 0.1 eV, is highest (3.82) at +0.85 eV. It stays above half of that from +0.73 to +1.03 eV. Within 1.5 eV of the Fermi level it is lowest (0.019) at −0.10 eV.", "The remaining notes are on the crystal's structure and ground state.", "The magnetic order is undecided, since the lowest states are too close to rank with confidence.", "The gap depends on the order: in r²SCAN and on the same k-points, another state, with opposed spins and no net moment, has a gap of 0.37 eV.", "Spin–orbit coupling takes the ground state's density of states at the Fermi level from 0.03 to 0.07 per eV per atom."]}, "run_times": {"this_property": ["Our DFT code, r²SCAN single point with density of states (6 atoms, 405 k-points, 2,304-point k-mesh for the density of states, spin-polarised): 27 s on 16 vCPUs (Intel Xeon)."]}}